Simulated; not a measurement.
{"property": "nucleation of a metal on a surface: a small cluster, flat against heaped", "metal": "Cu", "atoms": 3, "substrate": "α-cristobalite SiO₂(101) with 4.9 NH₂ per nm²", "series": ["Cu clusters on α-cristobalite SiO₂(101) with 4.9 NH₂ per nm², by the number of atoms", "Clusters of 3 atoms on α-cristobalite SiO₂(101) with 4.9 NH₂ per nm², by the metal", "Clusters of 3 Cu atoms, by the substrate"], "slab": "The slab was cut from the bulk crystal, with two sheets of tetrahedra. Its lowest layers are held at the bulk's places, and their cut bonds are capped with H. Its top was annealed with the learned potential PET-MAD-S 1.6, and r²SCAN+rVV10 then chose among several forms. Its cell has 120 atoms. Its top sheet keeps the crystal's tilts. So a structure in which the slab's atoms have moved far can count some of that gain as binding.", "method": "Plane-wave PAW DFT, with a dipole correction, a 2×2 k-mesh and 0.03 eV of Gaussian smearing, from which the energies are extrapolated to none. r²SCAN+rVV10 (cutoff 570 eV) chose the structures. PBEsol (510 eV) and rev-vdW-DF2 (510 eV) relaxed those again wherever they give a value, with no wider search. All are on r²SCAN+rVV10's lattice. In the DFT code each final energy had a search for lower electronic states with collinear spins, which doesn't try every magnetic order. There is no spin–orbit, zero-point or thermal term, and no vibrations were calculated. The free atom is in each method's lowest state, which needn't be the real atom's.", "search": "The learned potentials PET-MAD-S v1.6.0 and PET-OMat-S v1.0.0 (with D3) and a third one relaxed 370 random, grown and altered starts, and any that split or came within 4.3 Å of its periodic image was dropped. r²SCAN+rVV10 at 450 eV on a 1×1 k-mesh shifted off Γ began to relax 18 of their low structures, and went on with 8, of which 3 had the full settings. A potential also chose some of the relaxations' steps, but every structure here ends on DFT's own forces (at most 0.06 eV/Å, or 0.08 in the other relaxed methods).", "definitions": "A cluster is heaped if an atom sits on top of others, or stands over 1.2 Å above one and clearly further from the slab, so an upright one counts. Any other is called flat, and can be tilted, puckered or even three-dimensional. Either may be a saddle. One under which a bond of the slab has parted counts apart, as reacted. Reactions, alloying and defects weren't searched for. But for their difference, the energies are of the lower of flat and heaped, and a positive binding is a gain.", "known_errors": "This method missed our own marks against measurements. In r²SCAN+rVV10, dimers' binding on metals had a median error of 47% (0.09 eV; always guessing the measured median gives 34%), too strong in 6 of 14, with the right sign in 10 of 11 changes over 0.1 eV. Lone atoms' binding, nearly all on metals, had a median error of 26% (0.53 eV; always guessing the measured median gives 15%), too strong in 21 of 26, with the right sign in 48 of 62 changes over 0.1 eV. Whether the flat cluster of six is the lower gave the observed wetting in 50 of 59 pairs, and wrongly said 'wets' in 9 and 'does not wet' in 0, while guessing that metals alone are wetted gets 50. No nitride, silica or passivated face was among these. A search of twice the effort from another seed, on 25 random pairs of this sort, ended over 0.1 eV lower for 8 of 129 structures and as much higher for 1 (by at most 1.2 eV, or 11% of that one's binding against free atoms). It found 6 forms that the first hadn't, and missed 3. With a denser mesh (and a metal one layer thicker) or a wider sheet, the binding per atom of 12 clusters of four against free atoms moved by at most 0.09 eV (2%). Heaped less flat moved by at most 0.11 eV (10% of its mean size), but for one case whose new search missed the lowest heap, by 2.0 eV.", "doubts": ["Some of these results are doubtful; see the notes after them."], "note": "Its flat form's atoms differ in height by 1.2 Å, so that form isn't a level layer.", "energies_eV": {"heaped less flat, for the whole cluster (positive if flat is lower)": {"r²SCAN+rVV10": -0.08, "PBEsol": -0.11, "rev-vdW-DF2": -0.08}, "binding per atom, against lone adatoms": {"r²SCAN+rVV10": 1.08, "PBEsol": 1.05, "rev-vdW-DF2": 1.08}, "binding of the last atom, against a lone adatom": {"r²SCAN+rVV10": 1.25, "PBEsol": 1.22, "rev-vdW-DF2": 1.18}, "energy per atom over the bulk metal": {"r²SCAN+rVV10": 1.99, "PBEsol": 1.97, "rev-vdW-DF2": 1.74}, "binding per atom, against free atoms": {"r²SCAN+rVV10": 2.15, "PBEsol": 2.11, "rev-vdW-DF2": 1.86}}, "agreement_on_the_sign": {"heaped less flat, for the whole cluster (positive if flat is lower)": "all 3 methods agree", "binding per atom, against lone adatoms": "all 3 methods agree"}, "structures_in_r²SCAN+rVV10": {"surface_cell_ang": [[12.86, 0.0], [-2.05, 12.69]], "flat": {"shape": "planar", "raised_atoms": 0, "distances_between_neighbours_ang": [2.28, 2.33, 2.33], "each_atom's_nearest_in_the_slab_ang": ["N 2.04", "N 2.01", "H 3.14, H 3.38"], "heights_over_the_clean_slab's_highest_atom_but_H_ang": [0.99, 0.75, 1.91], "largest_move_of_a_slab_atom_but_H_ang": 0.39, "bader_charge_e": -0.11, "atoms'_Hirshfeld_moments_muB": [0.2, 0.2, 0.5], "moment_of_the_cell_muB": 1.0, "highest_filled_and_lowest_empty_level_on_the_mesh_from_the_vacuum_eV": [-3.01, -1.98], "binding_within_the_cluster_lifted_off_and_frozen_eV": 3.95, "binding_of_that_frozen_cluster_to_the_slab_eV": 2.4, "distance_to_its_periodic_image_ang": 10.8, "atoms_from_its_middle_ang": ["Cu -0.96 -0.89 -0.23", "Cu -0.16 1.23 -0.47", "Cu 1.12 -0.34 0.69"], "nearest_slab_atoms_ang": ["N 0.49 2.80 -1.54", "N -1.50 -2.68 -1.05", "H 1.47 2.91 -1.26", "H -0.88 -3.36 -0.62", "H 0.02 3.69 -1.35", "H -2.47 -2.96 -0.89", "O 0.18 -1.49 -2.76", "Si -1.20 -2.31 -2.72", "Si 0.37 2.26 -3.20", "H 3.81 -0.83 -0.85", "O 1.25 0.91 -3.31", "O -2.48 -1.44 -3.18", "O -1.15 1.95 -3.62", "H 3.50 0.63 -1.50"]}, "heaped": {"shape": "planar", "raised_atoms": 1, "distances_between_neighbours_ang": [2.29, 2.33, 2.33], "each_atom's_nearest_in_the_slab_ang": ["N 2.00", "N 2.04", "H 2.44"], "heights_over_the_clean_slab's_highest_atom_but_H_ang": [0.67, 0.91, 2.0], "largest_move_of_a_slab_atom_but_H_ang": 0.47, "bader_charge_e": -0.09, "atoms'_Hirshfeld_moments_muB": [0.1, 0.1, 0.5], "moment_of_the_cell_muB": 1.0, "highest_filled_and_lowest_empty_level_on_the_mesh_from_the_vacuum_eV": [-2.78, -1.79], "binding_within_the_cluster_lifted_off_and_frozen_eV": 3.95, "binding_of_that_frozen_cluster_to_the_slab_eV": 2.49, "distance_to_its_periodic_image_ang": 11.0, "atoms_from_its_middle_ang": ["Cu 0.90 0.83 -0.53", "Cu 0.08 -1.30 -0.28", "Cu -0.98 0.47 0.81"], "nearest_slab_atoms_ang": ["N 1.95 2.21 -1.52", "N -0.03 -3.19 -1.02", "H -2.96 -0.27 -0.41", "H 2.91 2.20 -1.19", "H 0.64 -3.78 -0.52", "H -0.97 -3.56 -0.90", "H 1.59 3.16 -1.38", "Si 0.32 -2.87 -2.70", "Si 1.87 1.67 -3.19", "O 1.71 -2.06 -2.72", "O -0.95 -2.01 -3.19", "O 0.36 1.34 -3.63", "O 2.77 0.33 -3.27"]}}, "lone_adatom": {"binding_against_the_free_atom_eV": {"r²SCAN+rVV10": 1.07, "PBEsol": 1.05, "rev-vdW-DF2": 0.78}, "in_r²SCAN+rVV10": {"each_atom's_nearest_in_the_slab_ang": ["N 2.06, N 2.07"], "heights_over_the_clean_slab's_highest_atom_but_H_ang": [0.45], "largest_move_of_a_slab_atom_but_H_ang": 0.19, "bader_charge_e": 0.01, "atoms'_Hirshfeld_moments_muB": [0.6], "moment_of_the_cell_muB": 1.0, "highest_filled_and_lowest_empty_level_on_the_mesh_from_the_vacuum_eV": [-2.31, -1.4]}}, "free_atom's_unpaired_electrons": {"r²SCAN+rVV10": 1.0, "PBEsol": 1.0, "rev-vdW-DF2": 1.0, "HSE06+D3(BJ)": 1.0}, "bulk_metal_cohesive_energy_eV": {"r²SCAN+rVV10": 4.14, "PBEsol": 4.08, "rev-vdW-DF2": 3.6}, "clean_slab_in_r²SCAN+rVV10": {"band_edges_from_the_vacuum_on_a_2x2_mesh_through_Gamma_eV": [-5.94, -0.5]}, "other_runs": "Those of the lone adatom, the clean slab and the other references are in this pair's record of two atoms, and each smaller cluster's in its own.", "notes_on_the_results": {"doubts": ["Under the flat cluster of 2, a slab atom over 4.5 Å away moved by 1.1 Å, so its energy may include a change of the surface itself.", "Under the flat cluster, a slab atom over 4.5 Å away moved by 1.1 Å, so its energy may include a change of the surface itself.", "Under the heaped cluster, a slab atom over 4.5 Å away moved by 1.1 Å, so its energy may include a change of the surface itself."]}, "run_times": ["relaxations with a learned potential, and not DFT, 4 runs (123 atoms): 1 to 13 s each on one shared H100.", "search for a cluster's structures on the learned potential PET-MAD-S v1.6.0 (123 atoms): 663 s on 8 vCPUs (Intel Xeon).", "search for a cluster's structures on the learned potential PET-OMat-S v1.0.0 (123 atoms): 497 s on 8 vCPUs (Intel Xeon).", "r²SCAN+rVV10 points of a first look at a cluster, in the DFT code, 9 runs (123 atoms): 163 to 297 s each on 8 vCPUs (AMD EPYC 9755, Intel Xeon).", "r²SCAN+rVV10 points of a first look at a cluster (first steps chosen on PET-MAD-S v1.6.0, corrected to them), in the DFT code, 3 runs (123 atoms): 185 to 301 s each on 8 vCPUs (AMD EPYC, AMD EPYC 9755).", "r²SCAN+rVV10 points of a first look at a cluster (first steps chosen on PET-OMat-S v1.0.0, corrected to them), in the DFT code, 6 runs (123 atoms): 178 to 467 s each on 8 vCPUs (AMD EPYC, AMD EPYC 9755, Intel Xeon).", "r²SCAN+rVV10 points that relax a cluster, in the DFT code, 4 runs (123 atoms): 113 to 349 s each on 8 vCPUs (AMD EPYC, AMD EPYC 9755, Intel Xeon).", "r²SCAN+rVV10 points that relax a cluster (first steps chosen on PET-OMat-S v1.0.0, corrected to them), in the DFT code, 4 runs (123 atoms): 418 to 674 s each on 8 vCPUs (AMD EPYC, Intel Xeon).", "r²SCAN+rVV10 points that relax a cluster, with the search for lower states, in the DFT code, 3 runs (123 atoms): 267 to 738 s each on 16 vCPUs (AMD EPYC, Intel Xeon).", "PBEsol points that relax a cluster, with the search for lower states, in the DFT code, 2 runs (123 atoms): 226 to 250 s each on 16 vCPUs (AMD EPYC).", "rev-vdW-DF2 points that relax a cluster, with the search for lower states, in the DFT code, 2 runs (123 atoms): 286 to 603 s each on 16 vCPUs (Intel Xeon, Intel Xeon 6975P-C).", "r²SCAN+rVV10 single points of a cluster lifted off its slab, with the search for lower states, in the DFT code, 2 runs (3 atoms): 96 to 97 s each on 8 vCPUs (Intel Xeon)."]}